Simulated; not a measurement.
{"property": "ideal tensile strength", "host": "Si", "host_structure": "diamond-cubic", "load": "tension along [1 1 1]", "guest": "S on 1 of 16 Si sites", "cell": "Si15S", "series": ["The ideal strength of diamond-cubic Si in tension along [1 1 1], with a guest on 1 of 16 Si sites", "The ideal strength of diamond-cubic Si in tension along [1 1 1], by its share of S on Si sites"], "definition": "The crystal is stretched along [1 1 1], which is z, with its atoms and the other five stresses relaxed. The x axis is along [1 -1 0]. The guests form an ordered, neutral superlattice, whether or not so much would dissolve. Its planes of guests can set the peak, so a random solution's strength may be quite different. The ideal strength is the first peak of the true stress against the engineering strain, along a path that keeps the cell's periodicity and the symmetry that the load leaves. It is an upper bound for a crystal with no defects, and real ones usually fail far below it.", "method": "r²SCAN, PBEsol and RPBE each relaxed the crystal and followed its own path, in VASP 6.6.1 (a patched build), in a cell of 16 atoms with 216 k-points and Gaussian smearing of 0.1 eV. All values are from plane waves to 600 eV and the PAW datasets Si and S_h. Stresses were corrected for the basis's Pulay stress. An optimiser of ours relaxed whatever the load's symmetry leaves free, until what was left should change the stress by about 1% or 0.02 GPa, though a point, even the peak, can be some 6% high where the crystal is about to give way. The highest point was then nudged, within that symmetry, and relaxed again more tightly. A fall of under 2% or 0.1 GPa isn't counted as a peak. The peak is the highest calculated point, so its strain can be off by half a step, and its stress can be about 2% low. HSE06 is a single point at r²SCAN's peak, on 8 k-points. Its stress is the slope of its energy along that path, with r²SCAN's change to the finer mesh added, so it only estimates its own peak. The runs had no spin, and at the highest stress a start from parallel moments found no lower state. With no load, the cell was also relaxed from a shake, which found nothing over 0.015 eV lower. It was then relaxed with each unlike bond of the guest pulled open by 1 Å, and with two open, which led to a form that is 0.32 eV lower, and was kept. The pure host's path, on its own usual k-mesh, was tested near its highest stress, and further back if it was unstable there. The test took the phonons by finite displacements (Phonopy), at the 16 wavevectors of a supercell of 32 atoms with 54 k-points, and long waves in every direction from the elastic constants under that stress. It misses instabilities at other wavevectors, and any that has healed by that strain. Wavevectors are in the conventional cell's reciprocal vectors. Gaps are those on the k-mesh. There is no spin–orbit coupling, zero-point motion or temperature.", "known_errors": "Values of this sort haven't been checked against measurements. In a sample of cases, a finer k-mesh with less smearing moved most peaks by under 1%, but several metals' by up to 7%. Where a curve pauses, the mesh can also decide whether that pause counts as the first peak, and so change the value severalfold. Single points in a second code, our DFT code, on the same structures gave most peak stresses within 2%, and all over 1 GPa within 6%. Where PBEsol's peak was estimated in the same way as HSE06's, as a test, it missed that functional's own by 1% at the median, but by over 10% in a few cases. ", "doubts": ["Some of these results are doubtful; see the notes after them."], "peak_stress_GPa": {"r2SCAN": 17.1, "PBEsol": 16.0, "RPBE": 14.2, "HSE06": 18.5}, "agreement": "The methods span 4.3 GPa, or 26% of their mean size.", "strain_at_the_peak_percent": {"r2SCAN": 17.5, "PBEsol": 17.5, "RPBE": 16.7}, "how_the_path_ends": {"r2SCAN, PBEsol and RPBE": "The stress passes through a smooth peak."}, "earlier_instability": "Whether a distortion that the path forbids sets in earlier wasn't tested. In r²SCAN, in the pure host, no tested phonon or long wave is clearly unstable at a strain of 15.0%, where the stress is 96% of its highest.", "pure_host_peak_stress_on_the_same_k_points_GPa": {"r2SCAN": 21.4, "PBEsol": 20.2, "RPBE": 18.4}, "change_from_the_pure_host_percent": {"r2SCAN": -19.8, "PBEsol": -20.7, "RPBE": -22.5}, "agreement_on_the_change": "The methods agree on the sign. They span 2.7 percentage points, or 13% of their mean size.", "unstrained_crystal": {"space_group": "Imm2 (44)", "conventional_cell_to_which_the_indices_refer_as_a_mean_over_the_supercell": {"r2SCAN": {"a_ang": 5.426, "c_ang": 5.527, "gamma": 88.87}, "PBEsol": {"a_ang": 5.418, "c_ang": 5.502, "gamma": 88.93}, "RPBE": {"a_ang": 5.485, "c_ang": 5.595, "gamma": 88.89}}, "volume_that_the_guest_adds_good_to_about_1_r2SCAN_ang3": 3.3, "structure_r2SCAN": {"cell_ang": [[-3.799, -2.25, 6.363], [7.597, 0.0, 0.0], [3.799, 6.749, -0.055]], "atoms_ang": ["Si 0.000 0.079 3.208", "Si 0.000 2.383 3.059", "Si 0.000 1.491 5.189", "Si 1.961 -1.144 3.252", "Si 2.053 -1.194 5.610", "Si 5.759 3.301 -0.032", "Si 5.653 3.418 2.321", "Si -1.961 -1.144 3.252", "Si -2.053 -1.194 5.610", "Si 1.838 3.301 -0.032", "Si 1.944 3.418 2.321", "Si 3.799 0.007 -0.005", "Si 3.799 0.013 2.361", "Si 3.799 2.241 3.160", "Si 3.799 2.271 5.527", "S 0.000 -0.037 0.026"]}}, "path_r2SCAN": {"columns": ["strain_percent", "stress_GPa", "energy_meV_per_atom", "volume_change_percent", "strain_along_x_percent", "strain_along_y_percent", "the_Si–Si_bond_that_stretches_most_ang", "gap_eV"], "rows": ["0.0 | 0.0 | 0.0 | 0.0 | 0.0 | 0.0 | 2.365 | 0.84", "1.0 | 1.46 | 0.9 | 0.6 | -0.2 | -0.2 | 2.381 | 0.83", "2.5 | 3.61 | 5.7 | 1.5 | -0.4 | -0.6 | 2.405 | 0.81", "5.0 | 7.05 | 22.5 | 3.1 | -0.8 | -1.1 | 2.45 | 0.73", "7.5 | 10.2 | 49.4 | 4.7 | -1.1 | -1.5 | 2.501 | 0.66", "10.0 | 12.9 | 85.2 | 6.5 | -1.4 | -1.8 | 2.56 | 0.58", "12.5 | 15.1 | 128.3 | 8.4 | -1.6 | -2.0 | 2.629 | 0.49", "15.0 | 16.6 | 176.8 | 10.4 | -1.8 | -2.2 | 2.717 | 0.33", "17.5 | 17.1 | 228.3 | 12.5 | -1.9 | -2.3 | 2.839 | 0.0", "20.0 | 16.6 | 279.8 | 14.8 | -2.0 | -2.4 | 3.012 | 0.0"]}, "path_PBEsol_strain_percent_and_stress_GPa": "0.0 0.0; 1.0 1.26; 2.5 3.17; 5.0 6.32; 7.5 9.25; 10.0 11.8; 12.5 13.9; 15.0 15.3; 17.5 16.0; 20.0 16.0; 22.5 11.2", "path_RPBE_strain_percent_and_stress_GPa": "0.0 0.0; 1.0 1.29; 2.5 3.19; 5.0 6.19; 7.5 8.88; 10.0 11.2; 12.5 12.9; 15.0 14.1; 16.7 14.2; 17.5 14.2; 18.8 13.9; 20.0 13.3", "at_the_highest_stress_r2SCAN": {"space_group": "Cm (8)", "stresses_xx_yy_zz_yz_xz_xy_GPa_tension_positive": [0.0, -0.01, 17.1, 0.0, 0.0, 0.0], "bonds_in_the_cell_with_their_lengths_unstrained_and_here_ang": ["1 Si–Si: 2.37 to 2.84", "2 Si–Si: 2.36 to 2.82", "1 Si–Si: 2.37 to 2.71", "1 Si–Si: 2.31 to 2.51", "2 Si–Si: 2.36 to 2.56", "2 Si–Si: 2.31 to 2.38", "2 Si–Si: 2.35 to 2.39", "8 more sets", "2 Si–S: 2.20 to 2.20", "1 Si–Si: 2.37 to 2.37", "1 Si–Si: 2.37 to 2.36"], "structure": {"cell_ang": [[-3.726, -2.197, 7.516], [7.452, 0.0, 0.0], [3.726, 6.591, -0.184]], "atoms_ang": ["Si 0.000 0.072 4.070", "Si 0.000 2.337 3.584", "Si 0.000 1.587 5.978", "Si 1.959 -1.168 3.968", "Si 1.990 -1.179 6.525", "Si 5.605 3.257 -0.174", "Si 5.543 3.320 2.640", "Si -1.959 -1.168 3.968", "Si -1.990 -1.179 6.525", "Si 1.846 3.257 -0.174", "Si 1.909 3.320 2.640", "Si 3.726 -0.031 -0.003", "Si 3.726 -0.019 2.836", "Si 3.726 2.195 3.680", "Si 3.726 2.192 6.394", "S 0.000 0.012 -0.084"]}}, "gaps_there_on_HSE06's_mesh_eV": {"HSE06": 0.47, "r2SCAN": 0.11}, "notes_on_the_results": {"doubts": ["The guest's cell distorts with no load, and only one of that distortion's orientations to the load was followed.", "In the lower form two of the guest's neighbours leave it and bond to those of the next guests, which sparser guests wouldn't allow."]}, "run_times": ["r²SCAN relaxation of the crystal, in VASP, 2 runs (2 atoms): 11 to 70 s each on 16 vCPUs (AMD EPYC).", "r²SCAN relaxations of the crystal with its guest, in VASP (16 atoms): 613 s on 32 vCPUs (AMD EPYC).", "r²SCAN relaxation of the crystal, in VASP, 2 runs (16 atoms): 351 to 477 s each on 32 vCPUs (AMD EPYC, Intel Xeon).", "r²SCAN relaxations along the path, in VASP, 2 runs (16 atoms): 472 to 1,245 s each on 32 vCPUs (Intel Xeon).", "r²SCAN relaxations along the path, in VASP, 2 runs (2 atoms): 418 to 501 s each on 16 vCPUs (AMD EPYC).", "r²SCAN phonons and stiffness of the unstrained crystal, in VASP (32 atoms): 748 s on 32 vCPUs (AMD EPYC).", "r²SCAN phonons and stiffness of the strained crystal, in VASP (32 atoms): 758 s on 32 vCPUs (AMD EPYC).", "r²SCAN single point at the peak, and a trial of moments, in VASP (16 atoms): 321 s on 32 vCPUs (AMD EPYC).", "HSE06 single point at the peak, in VASP (16 atoms): 187 s on 32 vCPUs (AMD EPYC).", "r²SCAN single point at the peak, in VASP (16 atoms): 29 s on 32 vCPUs (Intel Xeon).", "PBEsol relaxation of the crystal, in VASP (16 atoms): 159 s on 32 vCPUs (AMD EPYC).", "PBEsol relaxations along the path, in VASP, 2 runs (16 atoms): 161 to 1,258 s each on 32 vCPUs (Intel Xeon).", "PBEsol relaxation of the crystal, in VASP (2 atoms): 8 s on 16 vCPUs (AMD EPYC).", "PBEsol relaxations along the path, in VASP (2 atoms): 137 s on 16 vCPUs (AMD EPYC).", "RPBE relaxation of the crystal, in VASP (16 atoms): 210 s on 32 vCPUs (AMD EPYC).", "RPBE relaxations along the path, in VASP (16 atoms): 922 s on 32 vCPUs (AMD EPYC).", "RPBE relaxation of the crystal, in VASP (2 atoms): 9 s on 16 vCPUs (AMD EPYC).", "RPBE relaxations along the path, in VASP (2 atoms): 138 s on 16 vCPUs (AMD EPYC)."]}